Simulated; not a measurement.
{"material": "Cmc2₁ Ag₂GeS₃(110) on F-43m GaSb(110)", "family": "junctions of semiconductors and insulators", "design": {"substrate": "GaSb", "film": "Ag2GeS3", "fit": 1}, "method": "One abrupt interface between two stoichiometric slabs in vacuum, at 0 K, with the film strained to the substrate. Indices are on the axes of each space group's standard setting. Each crystal was relaxed beforehand in r²SCAN+rVV10 in VASP. The learned potential PET-MAD ranked its faces and endings, and with D3 chose the arrangement, and but for magnetic metals and some other magnets set the film's thinning and inner displacements and each slab's far face, which DFT holds as they are. r²SCAN+rVV10 in our DFT code (PAW, 480 eV, dipole correction) relaxed up to 6 Å on each side of the interface, and the same atoms of each slab alone, for up to three pairs of endings. The values are those of the pair with the highest work of separation less the cost of its two cuts, which is the potential's less what the bare slabs gain in DFT. Band edges are those of the unstrained bulk crystals in HSE06, plus any spin–orbit shift from r²SCAN in VASP, lined up by the atoms' potentials in each slab's middle, and followed to the interface along any field there.", "check_against_measurements": {"summary": "The valence offsets were compared with published measurements on 103 pairs, whatever face was measured, and the conduction offsets on 40, many of them derived from measured gaps. They were 0.91 and 0.93 eV off (root mean square). Half of the valence offsets were within 0.38 eV, but 19 missed by over 1 eV, and the worst by 3.9 eV. Sorted afterwards, those with a face that is said to be made neutral by a partly filled plane, or with a warning of a field, did no better than predicting no change, and those with a gap of over 6 eV were about 1.2 eV off. The work and the dipole are unchecked. About a fifth of the library was added after this comparison: most of its magnets, ordered alloys and semimetals, every crystal of over 24 atoms, and those with Pr, Nd or a noble gas.", "properties": {"valence offset": {"bar": "missed, with a mean error in a change of 0.92 eV, against a bar of 0.35 and 1.76 for predicting no change", "least_change_taken_as_resolved": "0.95 eV"}, "conduction offset": {"bar": "missed, with a mean error in a change of 0.70 eV, against a bar of 0.35 and 1.42 for predicting no change", "least_change_taken_as_resolved": "0.95 eV"}}}, "known_limit": "Our DFT code often warns that a k-mesh, which is shifted off Γ, lacks the crystal's symmetry. For 107 bulk crystals with that warning, the HSE06 gaps were within 0.1 eV of VASP's. Its effect on the slabs is untested.", "warnings": ["Nothing tests how far the two crystals would react in time, or whether this interface could be grown. Other faces, endings or oxygen contents can give very different values."], "caution": "Some of these results are doubtful; see the notes after them.", "substrate": {"formula": "GaSb", "space_group": "F-43m", "lattice_lengths_A": [6.11, 6.11, 6.11], "face": "(110)", "cells_in_the_ending": 1, "outer_planes_before_relaxing": "GaSb, GaSb at 2.2 Å", "on_the_relaxed_bare_face": "each element's outermost atom lies at a depth of 0.0 Å for Sb and 0.8 Å for Ga", "hse06_gap_eV": 0.61, "r2scan_rvv10_gap_without_spin_orbit_coupling_eV": 0.49, "spin_orbit_coupling_included": true, "bare_ionisation_energy_eV": 4.57, "bare_electron_affinity_eV": 3.95}, "film": {"formula": "Ag2GeS3", "space_group": "Cmc2_1", "lattice_lengths_A": [11.71, 6.995, 6.43], "face": "(110)", "cells_in_the_ending": 1, "outer_planes_before_relaxing": "GeS₂, Ag at 0.3 Å, Ag₂S at 2.1 Å, S at 2.4 Å", "on_the_relaxed_bare_face": "each element's outermost atom lies at a depth of 0.0 Å for S, 0.8 Å for Ge and 1.2 Å for Ag", "note": "The lattice lengths are the unstrained crystal's, and the bare levels the strained film's.", "hse06_gap_eV": 1.62, "r2scan_rvv10_gap_without_spin_orbit_coupling_eV": 0.92, "spin_orbit_coupling_included": true, "bare_ionisation_energy_eV": 6.21, "bare_electron_affinity_eV": 4.59}, "fit": "2 cells of Ag₂GeS₃(110) on 3 of GaSb(110), with [001] along [001], in 79.2 Å² and 162 atoms; the film is strained by −5.0% and −5.0% in the plane and +6.2% along its normal", "values": {"valence_offset_eV": -1.06, "conduction_offset_eV": -0.05, "work_of_separation_J_per_m2": 0.86, "shortest_distance_across_A": 2.3, "interface_dipole_eV": 0.58, "alignment": "between types I and II, as the two conduction edges are nearly level"}, "standard_errors": {}, "definitions": {"valence_offset_eV": "The film's valence edge less the substrate's.", "conduction_offset_eV": "The film's conduction edge less the substrate's.", "work_of_separation_J_per_m2": "The energy to part the interface into two relaxed slabs, with the film still strained.", "shortest_distance_across_A": "The shortest distance between an atom of the substrate and one of the film.", "interface_dipole_eV": "How far joining raises the film's levels against the substrate's, from where a common vacuum level puts them."}, "search": ["the learned potential PET-MAD, with D3's dispersion, relaxed 32 placings, and has a work of separation of 0.82 J/m² for this one", "GaSb ends, before relaxing and in one cell of its face, in GaSb, GaSb at 2.2 Å", "Ag₂GeS₃ ends, before relaxing and in one cell of its face, in GeS₂, Ag at 0.3 Å, Ag₂S at 2.1 Å, S at 2.4 Å"], "other_endings": [], "bonding": "shortest distance across 2.30 Å (S–Ga, the film's atom first); contacts within 1.17 times their covalent radii and 0.7 Å of both atoms' shortest: S–Ga 3.8 per nm² at 2.30–2.35 Å, S–Sb 1.3 per nm² at 2.49 Å, Ge–Sb 1.3 per nm² at 2.65 Å", "structure": {"cell_A": [[0.0, 6.11, 0.0], [-12.961, 0.0, 0.0], [0.0, 0.0, 61.44]], "symbols": "Ga Sb Ga Sb Ga Sb Ga Sb Ga Sb Ga Sb Ga Sb Ga Sb Ga Sb Ga Sb Ga Sb Ga Sb Ga Sb Ga Sb Ga Sb Ga Sb Ga Sb Ga Sb Ga Sb Ga Sb Ga Sb Ga Sb Ga Sb Ga Sb Ga Sb Ga Sb Ga Sb Ga Sb Ga Sb Ga Sb Ga Sb Ga Sb Ga Sb S S Ge Ag S Ag Ag S Ag Ge S S S S Ge Ag S Ag Ag S Ag Ge S S S S Ge Ag S Ag Ag S Ag Ge S S S S Ge Ag S Ag Ag S Ag Ge S S S S Ge Ag S Ag Ag S Ag Ge S S S S Ge Ag S Ag Ag S Ag Ge S S S S Ge Ag S Ag Ag S Ag Ge S S S S Ge Ag S Ag Ag S Ag Ge S S", "substrate_atoms": 66, "positions_from_the_learned_potential_A": [[-4.33, 0.46, 7.47], [-6.49, 1.74, 6.69], [-6.48, 3.03, 9.03], [-4.32, 4.57, 9.16], [-8.64, 0.01, 11.3], [-6.48, 1.55, 11.26], [-6.48, 3.05, 13.44], [-8.64, 4.58, 13.44], [-8.64, 0.0, 15.6], [-6.48, 1.53, 15.6], [-6.48, 3.05, 17.77], [-8.64, 4.58, 17.77], [-8.64, 0.0, 19.93], [-6.48, 1.53, 19.93], [-6.48, 3.05, 22.09], [-8.64, 4.58, 22.09], [-8.64, 0.02, 24.2], [-6.49, 1.52, 24.25], [-6.52, 3.04, 26.4], [-8.62, 4.65, 26.37], [-8.69, 0.02, 28.58], [-6.47, 1.62, 28.65], [-0.01, 0.46, 7.47], [-2.17, 1.74, 6.69], [-2.16, 3.03, 9.03], [-12.96, 4.57, 9.16], [-4.32, 0.01, 11.3], [-2.16, 1.55, 11.26], [-2.16, 3.05, 13.44], [-4.32, 4.58, 13.44], [-4.32, 0.0, 15.6], [-2.16, 1.53, 15.6], [-2.16, 3.05, 17.77], [-4.32, 4.58, 17.77], [-4.32, 0.0, 19.93], [-2.16, 1.53, 19.93], [-2.16, 3.05, 22.09], [-4.32, 4.58, 22.09], [-4.32, 6.1, 24.24], [-2.17, 1.53, 24.28], [-2.14, 3.01, 26.48], [-4.33, 4.48, 26.36], [-4.52, 5.98, 28.46], [-2.24, 1.28, 28.56], [-8.65, 0.46, 7.47], [-10.81, 1.74, 6.69], [-10.8, 3.03, 9.03], [-8.64, 4.57, 9.16], [-12.96, 0.01, 11.3], [-10.8, 1.55, 11.26], [-10.8, 3.05, 13.44], [0.0, 4.58, 13.44], [0.0, 0.0, 15.6], [-10.8, 1.53, 15.6], [-10.8, 3.05, 17.77], [0.0, 4.58, 17.77], [0.0, 0.0, 19.93], [-10.8, 1.53, 19.93], [-10.8, 3.05, 22.09], [0.0, 4.58, 22.09], [-0.02, 6.11, 24.24], [-10.81, 1.53, 24.23], [-10.79, 3.13, 26.3], [-0.02, 4.59, 26.43], [-12.87, 6.05, 28.63], [-10.83, 1.61, 28.45], [-11.1, 1.9, 54.71], [-0.57, 5.22, 54.75], [-11.73, 0.0, 54.03], [-0.2, 3.0, 53.61], [-10.56, 5.08, 52.53], [-1.58, 5.66, 52.48], [-10.63, 2.51, 52.27], [-1.67, 2.05, 51.88], [-11.48, 5.91, 50.39], [-0.71, 2.69, 50.03], [-11.55, 2.27, 49.95], [-0.92, 4.97, 49.96], [-1.72, 1.9, 48.16], [-10.45, 5.3, 48.12], [-1.87, 5.73, 48.02], [-10.52, 2.83, 47.68], [-0.88, 5.2, 46.16], [-11.39, 5.85, 45.88], [-1.12, 2.73, 45.83], [-11.59, 2.2, 45.54], [-1.96, 5.86, 44.03], [-10.61, 2.69, 43.67], [-2.03, 2.21, 43.57], [-10.78, 4.96, 43.54], [-11.61, 1.9, 41.78], [-0.9, 5.3, 41.74], [-11.76, 5.73, 41.65], [-0.97, 2.83, 41.31], [-10.77, 5.2, 39.79], [-1.84, 5.85, 39.5], [-11.01, 2.73, 39.45], [-2.04, 2.2, 39.16], [-11.85, 5.86, 37.65], [-1.05, 2.69, 37.29], [-11.91, 2.21, 37.2], [-1.23, 4.96, 37.17], [-2.02, 1.91, 35.31], [-10.9, 5.42, 35.24], [-2.22, 5.72, 35.29], [-10.87, 2.91, 35.02], [-1.28, 5.12, 33.38], [-12.04, 0.17, 33.08], [-0.33, 2.74, 33.53], [-10.85, 2.37, 32.38], [-2.97, 6.05, 31.85], [-10.86, 3.47, 30.34], [-2.65, 2.28, 30.8], [-12.63, 4.81, 30.54], [-4.62, 1.9, 54.71], [-7.05, 5.22, 54.75], [-5.25, 0.0, 54.03], [-6.69, 3.0, 53.61], [-4.08, 5.08, 52.53], [-8.06, 5.66, 52.48], [-4.15, 2.51, 52.27], [-8.15, 2.05, 51.88], [-5.0, 5.91, 50.39], [-7.19, 2.69, 50.03], [-5.07, 2.27, 49.95], [-7.4, 4.97, 49.96], [-8.2, 1.9, 48.16], [-3.97, 5.3, 48.12], [-8.35, 5.73, 48.02], [-4.04, 2.83, 47.68], [-7.36, 5.2, 46.16], [-4.91, 5.85, 45.88], [-7.6, 2.73, 45.83], [-5.11, 2.2, 45.54], [-8.44, 5.86, 44.03], [-4.13, 2.69, 43.67], [-8.51, 2.21, 43.57], [-4.3, 4.96, 43.54], [-5.13, 1.9, 41.78], [-7.38, 5.3, 41.74], [-5.28, 5.73, 41.65], [-7.45, 2.83, 41.31], [-4.29, 5.2, 39.79], [-8.32, 5.85, 39.5], [-4.53, 2.73, 39.45], [-8.52, 2.2, 39.16], [-5.37, 5.86, 37.65], [-7.53, 2.69, 37.29], [-5.43, 2.21, 37.2], [-7.71, 4.96, 37.17], [-8.51, 1.96, 35.4], [-4.3, 5.15, 35.38], [-8.75, 5.8, 35.34], [-4.51, 2.65, 34.81], [-7.73, 5.28, 33.5], [-5.35, 0.15, 33.5], [-8.23, 2.87, 32.85], [-5.75, 2.4, 32.62], [-9.35, 0.39, 31.98], [-4.92, 2.82, 30.62], [-8.88, 4.6, 30.31], [-4.92, 5.09, 30.57]], "relaxed_positions_A": [[-4.33, 0.46, 7.47], [-6.49, 1.74, 6.69], [-6.48, 3.03, 9.03], [-4.32, 4.57, 9.16], [-8.64, 0.01, 11.3], [-6.48, 1.55, 11.26], [-6.48, 3.05, 13.44], [-8.64, 4.58, 13.44], [-8.64, 0.0, 15.6], [-6.48, 1.53, 15.6], [-6.48, 3.05, 17.77], [-8.64, 4.58, 17.77], [-8.64, 0.0, 19.93], [-6.48, 1.53, 19.93], [-6.48, 3.05, 22.09], [-8.64, 4.58, 22.09], [-8.63, 0.03, 24.19], [-6.47, 1.53, 24.26], [-6.57, 2.94, 26.5], [-8.66, 4.56, 26.27], [-8.67, 0.01, 28.37], [-6.68, 1.68, 28.81], [-0.01, 0.46, 7.47], [-2.17, 1.74, 6.69], [-2.16, 3.03, 9.03], [-12.96, 4.57, 9.16], [-4.32, 0.01, 11.3], [-2.16, 1.55, 11.26], [-2.16, 3.05, 13.44], [-4.32, 4.58, 13.44], [-4.32, 0.0, 15.6], [-2.16, 1.53, 15.6], [-2.16, 3.05, 17.77], [-4.32, 4.58, 17.77], [-4.32, 0.0, 19.93], [-2.16, 1.53, 19.93], [-2.16, 3.05, 22.09], [-4.32, 4.58, 22.09], [-4.35, 6.04, 24.31], [-2.22, 1.55, 24.31], [-2.2, 3.04, 26.55], [-4.41, 4.52, 26.52], [-4.63, 6.16, 28.61], [-2.21, 1.31, 28.63], [-8.65, 0.46, 7.47], [-10.81, 1.74, 6.69], [-10.8, 3.03, 9.03], [-8.64, 4.57, 9.16], [-12.96, 0.01, 11.3], [-10.8, 1.55, 11.26], [-10.8, 3.05, 13.44], [0.0, 4.58, 13.44], [0.0, 0.0, 15.6], [-10.8, 1.53, 15.6], [-10.8, 3.05, 17.77], [0.0, 4.58, 17.77], [0.0, 0.0, 19.93], [-10.8, 1.53, 19.93], [-10.8, 3.05, 22.09], [0.0, 4.58, 22.09], [-0.08, 6.13, 24.23], [-10.84, 1.48, 24.18], [-10.84, 3.11, 26.22], [-0.04, 4.59, 26.39], [-12.89, 6.06, 28.58], [-10.84, 1.59, 28.36], [-10.98, 1.99, 54.58], [-0.45, 5.31, 54.61], [-11.62, 0.09, 53.89], [-0.09, 3.09, 53.47], [-10.44, 5.17, 52.4], [-1.47, 5.75, 52.34], [-10.52, 2.6, 52.13], [-1.55, 2.14, 51.74], [-11.37, 6.0, 50.26], [-0.59, 2.78, 49.9], [-11.43, 2.36, 49.81], [-0.8, 5.06, 49.82], [-1.6, 1.99, 48.02], [-10.34, 5.39, 47.98], [-1.75, 5.82, 47.89], [-10.41, 2.92, 47.55], [-0.76, 5.29, 46.03], [-11.27, 5.94, 45.74], [-1.0, 2.82, 45.69], [-11.48, 2.29, 45.4], [-1.85, 5.95, 43.89], [-10.49, 2.78, 43.53], [-1.91, 2.3, 43.44], [-10.66, 5.05, 43.41], [-11.49, 1.99, 41.65], [-0.78, 5.39, 41.61], [-11.64, 5.82, 41.51], [-0.86, 2.92, 41.17], [-10.65, 5.29, 39.65], [-1.72, 5.94, 39.37], [-10.89, 2.82, 39.31], [-1.92, 2.29, 39.03], [-11.73, 5.95, 37.52], [-0.94, 2.78, 37.16], [-11.8, 2.3, 37.06], [-1.11, 5.05, 37.03], [-1.9, 2.01, 35.21], [-10.76, 5.43, 35.16], [-2.1, 5.83, 35.18], [-11.01, 2.92, 34.72], [-1.01, 5.24, 33.36], [-11.84, 0.45, 33.09], [-0.55, 2.74, 33.0], [-10.53, 2.42, 32.24], [-2.74, 6.11, 31.83], [-10.8, 3.48, 30.21], [-2.08, 2.31, 30.91], [-12.51, 4.86, 30.51], [-4.5, 1.99, 54.58], [-6.93, 5.31, 54.61], [-5.13, 0.09, 53.89], [-6.57, 3.09, 53.47], [-3.96, 5.17, 52.4], [-7.95, 5.75, 52.34], [-4.03, 2.6, 52.13], [-8.03, 2.14, 51.74], [-4.88, 6.0, 50.26], [-7.07, 2.78, 49.9], [-4.95, 2.36, 49.81], [-7.28, 5.06, 49.82], [-8.08, 1.99, 48.02], [-3.86, 5.39, 47.98], [-8.23, 5.82, 47.89], [-3.93, 2.92, 47.55], [-7.24, 5.29, 46.03], [-4.79, 5.94, 45.74], [-7.48, 2.82, 45.69], [-5.0, 2.29, 45.4], [-8.33, 5.95, 43.89], [-4.01, 2.78, 43.53], [-8.39, 2.3, 43.44], [-4.18, 5.05, 43.41], [-5.01, 1.99, 41.65], [-7.27, 5.39, 41.61], [-5.16, 5.82, 41.51], [-7.34, 2.92, 41.17], [-4.17, 5.29, 39.65], [-8.2, 5.94, 39.37], [-4.41, 2.82, 39.31], [-8.4, 2.29, 39.03], [-5.25, 5.95, 37.52], [-7.42, 2.78, 37.16], [-5.32, 2.3, 37.06], [-7.59, 5.05, 37.03], [-8.47, 2.06, 35.3], [-4.18, 5.27, 35.25], [-8.63, 5.89, 35.2], [-4.38, 2.74, 34.71], [-7.61, 5.31, 33.39], [-5.24, 0.17, 33.26], [-7.93, 2.89, 32.49], [-5.47, 2.51, 32.52], [-9.15, 0.4, 31.79], [-4.48, 2.92, 30.5], [-8.84, 4.59, 30.15], [-4.75, 5.22, 30.71]], "largest_force_eV_per_A": 0.076}, "notes_on_the_results": {"warnings": ["The joined cell has rearranged, moving an atom of S in Ag₂GeS₃ by 2.4 Å, and another search could end elsewhere.", "The crystals have begun to react or mix, and the values include that. These atoms have lost at least half of their shortest bonds to their own crystal, and are bonded to the other: 1 S of Ag₂GeS₃ (from Ag to Ga)."]}, "run_times": ["structure search with the learned potential PET-MAD and D3 (162 atoms): 313 s on 16 vCPUs (AMD EPYC).", "r²SCAN+rVV10 potentials and edges of a bulk crystal in our DFT code, 2 runs (2 to 12 atoms): 4 to 7 s each on 16 vCPUs (AMD EPYC).", "HSE06 band edges of a bulk crystal in our DFT code, 2 runs (2 to 12 atoms): 8 to 14 s each on 16 vCPUs (AMD EPYC).", "r²SCAN+rVV10 relaxation of a slab in our DFT code, 3 runs (66 to 162 atoms): 44 to 1,219 s each on 16 vCPUs (AMD EPYC, Intel Xeon).", "r²SCAN+rVV10 single point of a slab in our DFT code, 3 runs (66 to 162 atoms): 39 to 338 s each on 16 vCPUs (AMD EPYC, Intel Xeon)."]}